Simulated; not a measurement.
{"series": "F at the grain boundaries of Cu (fcc)", "what_changes": "the boundary", "about": "These values are gathered from the members' own records, and the series may have further members that aren't given here. A pair of members is compared in the methods that have both. The methods disagree on it if two put it in opposite orders, each by more than any stated margin, and it's otherwise too close to tell if one is within that margin. Signs are counted likewise. A percentage is null where the mean size is within the margin. Agreement between methods doesn't show that they're right.", "quantities": [{"quantity": "segregation energy, in eV: the guest's lowest form at the boundary less its lowest in the bulk, so negative where it's bound", "methods_and_checks": ["r²SCAN relaxations, from a learned potential's search, with the other methods as single points on those structures, scaled to their own lattices. They're at 0 K, with one guest in a small periodic cell. In our tests on 14 cases in metals, twice the area moved the lowest segregation energy by 0.04 eV on average (6% of the mean size, and at most 0.20 eV), and the change in the work of separation by 0.05 eV on average (5% of the mean size, and at most 0.39 eV). Harder searches on other potentials found a form over 0.05 eV lower, in the bulk or at the boundary, in none of 40 random cases, and on the faces in 1 of 40. This sort missed its lab check, of segregation energies in metals. Differences between guests' enthalpies in one metal were off by 0.43 eV, or 139% of their measured size. The median of three of our higher-energy boundaries stood for a polycrystal. Ours is the lowest site's energy at 0 K, while a measurement is made hot, and averages over many sites."], "members": [{"member": "Σ3 (111)[1-10] symmetric tilt boundary", "r²SCAN": 0.0, "PBEsol": 0.0, "RPBE": 0.0}, {"member": "Σ11 (113)[1-10] symmetric tilt boundary", "r²SCAN": -0.47, "PBEsol": -0.43, "RPBE": -0.4}, {"member": "Σ3 (112)[1-10] symmetric tilt boundary", "r²SCAN": -0.47, "PBEsol": -0.41, "RPBE": -0.39}, {"member": "Σ9 (114)[1-10] symmetric tilt boundary", "r²SCAN": -0.48, "PBEsol": -0.46, "RPBE": -0.4}, {"member": "Σ27 (115)[1-10] symmetric tilt boundary", "r²SCAN": -0.38, "PBEsol": -0.36, "RPBE": -0.31}, {"member": "Σ11 (332)[1-10] symmetric tilt boundary", "r²SCAN": -0.84, "PBEsol": -0.77, "RPBE": -0.71}, {"member": "Σ5 (001) twist boundary", "r²SCAN": -0.75, "PBEsol": -0.69, "RPBE": -0.64}, {"member": "Σ9 (221)[1-10] symmetric tilt boundary", "r²SCAN": -0.73, "PBEsol": -0.71, "RPBE": -0.62}, {"member": "Σ13 (431)[-111] symmetric tilt boundary", "r²SCAN": -1.35, "PBEsol": -1.27, "RPBE": -1.13}, {"member": "Σ7 (321)[-111] symmetric tilt boundary", "r²SCAN": -1.05, "PBEsol": -1.0, "RPBE": -0.88}, {"member": "Σ5 (310)[001] symmetric tilt boundary", "r²SCAN": -1.1, "PBEsol": -1.02, "RPBE": -0.94}, {"member": "Σ17 (410)[001] symmetric tilt boundary", "r²SCAN": -1.17, "PBEsol": -1.08, "RPBE": -1.0}, {"member": "Σ5 (210)[001] symmetric tilt boundary", "r²SCAN": -1.12, "PBEsol": -1.06, "RPBE": -0.97}], "agreement": {"margin": 0.05, "all methods": {"on_each_member's_sign": {"agree": 12, "disagree": 0, "too_close_to_tell": 1}, "on_each_pair's_order": {"agree": 70, "disagree": 0, "too_close_to_tell": 8}}, "PBEsol against r²SCAN": {"on_each_member's_sign": {"agree": 12, "disagree": 0, "too_close_to_tell": 1}, "on_each_pair's_order": {"agree": 70, "disagree": 0, "too_close_to_tell": 8}, "mean_difference": 0.05, "mean_absolute_difference_as_percent_of_the_mean_size": 6.6, "mean_absolute_difference_in_changes_between_members_as_percent_of_their_mean_size": 7.2}, "RPBE against r²SCAN": {"on_each_member's_sign": {"agree": 12, "disagree": 0, "too_close_to_tell": 1}, "on_each_pair's_order": {"agree": 71, "disagree": 0, "too_close_to_tell": 7}, "mean_difference": 0.117, "mean_absolute_difference_as_percent_of_the_mean_size": 15.3, "mean_absolute_difference_in_changes_between_members_as_percent_of_their_mean_size": 14.7}}}, {"quantity": "change in the ideal work of separation, in eV for each guest, when the boundary is parted into two free faces, with the guest in its lowest form on or just under either face", "methods_and_checks": ["r²SCAN relaxations, from a learned potential's search, with the other methods as single points on those structures, scaled to their own lattices. They're at 0 K, with one guest in a small periodic cell. In our tests on 14 cases in metals, twice the area moved the lowest segregation energy by 0.04 eV on average (6% of the mean size, and at most 0.20 eV), and the change in the work of separation by 0.05 eV on average (5% of the mean size, and at most 0.39 eV). Harder searches on other potentials found a form over 0.05 eV lower, in the bulk or at the boundary, in none of 40 random cases, and on the faces in 1 of 40. This sort passed its lab check, of the sign of a guest's effect on cohesion in metals. Most of those measurements are loose, and the size of the change is unchecked."], "members": [{"member": "Σ3 (111)[1-10] symmetric tilt boundary", "r²SCAN": -2.43, "PBEsol": -2.49, "RPBE": -2.23}, {"member": "Σ11 (113)[1-10] symmetric tilt boundary", "r²SCAN": -2.32, "PBEsol": -2.44, "RPBE": -2.22}, {"member": "Σ3 (112)[1-10] symmetric tilt boundary", "r²SCAN": -2.32, "PBEsol": -2.46, "RPBE": -2.22}, {"member": "Σ9 (114)[1-10] symmetric tilt boundary", "r²SCAN": -2.19, "PBEsol": -2.3, "RPBE": -2.11}, {"member": "Σ27 (115)[1-10] symmetric tilt boundary", "r²SCAN": -2.45, "PBEsol": -2.56, "RPBE": -2.35}, {"member": "Σ11 (332)[1-10] symmetric tilt boundary", "r²SCAN": -1.92, "PBEsol": -2.07, "RPBE": -1.89}, {"member": "Σ5 (001) twist boundary", "r²SCAN": -1.78, "PBEsol": -1.92, "RPBE": -1.73}, {"member": "Σ9 (221)[1-10] symmetric tilt boundary", "r²SCAN": -1.99, "PBEsol": -2.11, "RPBE": -1.95}, {"member": "Σ13 (431)[-111] symmetric tilt boundary", "r²SCAN": -1.41, "PBEsol": -1.58, "RPBE": -1.46}, {"member": "Σ7 (321)[-111] symmetric tilt boundary", "r²SCAN": -1.7, "PBEsol": -1.83, "RPBE": -1.7}, {"member": "Σ5 (310)[001] symmetric tilt boundary", "r²SCAN": -1.67, "PBEsol": -1.81, "RPBE": -1.6}, {"member": "Σ17 (410)[001] symmetric tilt boundary", "r²SCAN": -1.61, "PBEsol": -1.78, "RPBE": -1.62}, {"member": "Σ5 (210)[001] symmetric tilt boundary", "r²SCAN": -1.6, "PBEsol": -1.72, "RPBE": -1.52}], "agreement": {"margin": 0.05, "all methods": {"on_each_member's_sign": {"agree": 13, "disagree": 0}, "on_each_pair's_order": {"agree": 68, "disagree": 0, "too_close_to_tell": 10}}, "PBEsol against r²SCAN": {"on_each_member's_sign": {"agree": 13, "disagree": 0}, "on_each_pair's_order": {"agree": 69, "disagree": 0, "too_close_to_tell": 9}, "mean_difference": -0.129, "mean_absolute_difference_as_percent_of_the_mean_size": 6.6, "mean_absolute_difference_in_changes_between_members_as_percent_of_their_mean_size": 7.6}, "RPBE against r²SCAN": {"on_each_member's_sign": {"agree": 13, "disagree": 0}, "on_each_pair's_order": {"agree": 70, "disagree": 0, "too_close_to_tell": 8}, "mean_difference": 0.0608, "mean_absolute_difference_as_percent_of_the_mean_size": 3.6, "mean_absolute_difference_in_changes_between_members_as_percent_of_their_mean_size": 16.9}}}]}